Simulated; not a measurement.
{"material": "Fm-3m LaBi(100) on Pna2₁ CdP₂(100)", "family": "metals on semiconductors and insulators", "design": {"substrate": "CdP2", "film": "LaBi", "fit": 1}, "method": "One abrupt interface between two stoichiometric slabs in vacuum, at 0 K, with the film strained to the substrate. Indices are on the axes of each space group's standard setting. Each crystal was relaxed beforehand in r²SCAN+rVV10 in VASP. The learned potential PET-MAD ranked its faces and endings, and with D3 chose the arrangement, and but for magnetic metals and some other magnets set the film's thinning and inner displacements and each slab's far face, which DFT holds as they are. r²SCAN+rVV10 in our DFT code (PAW, 480 eV, dipole correction) relaxed up to 6 Å on each side of the interface, and the same atoms of each slab alone, for up to three pairs of endings. The values are those of the pair with the highest work of separation less the cost of its two cuts, which is the potential's less what the bare slabs gain in DFT. Band edges are those of the unstrained bulk crystals in HSE06, plus any spin–orbit shift from r²SCAN in VASP, lined up by the atoms' potentials in each slab's middle, and followed to the interface along any field there.", "check_against_measurements": {"summary": "The barriers were compared with published measurements on 249 pairs, whatever face was measured and with a pair's two barriers related by its measured gap, and were 0.45 eV off for electrons and 0.53 for holes (root mean square), with the largest misses on wide gaps. Their differences between two substrates under one metal beat predicting none, though for electrons only narrowly without the gaps of over 5 eV, but those between two metals on one substrate didn't: they were 0.44 eV off against 0.38, though 70% of those measured at 0.2 eV or more had the right sign. The works were compared with those of 62 pairs, mostly from liquid drops on ceramics or glass and then raised by 28% (the median by which the solid metals' calculated surface energies exceed their liquids' measured surface tensions), and were 0.76 J/m² too high on average, most of all on nitrides, SiC and diamond, and their differences were worse than predicting none (1.04 against 0.54 J/m²). The dipole is unchecked. Where two metals' barriers were calculated to differ by 0.65 eV or more, the measured difference was typically a third of that, so a ranking of metals is the calculation's, and may not hold in real contacts. The 25 electron barriers that were calculated at 0.6 eV or less, with 1.5 eV or more for holes, were 0.5 eV too low on average. About a fifth of the library was added after this comparison: most of its magnets, ordered alloys and semimetals, every crystal of over 24 atoms, and those with Pr, Nd or a noble gas. Eleven electron barriers with those metals, seven of them Cr's, were then 0.77 eV off, or 0.43 without Cr on BN, which was 2.2 eV too low. Three more were stopped unfinished.", "properties": {"electron barrier": {"bar": "missed, with an error in a change of substrate of 0.63 eV, against a bar of 0.40 and 1.31 for predicting no change", "least_change_taken_as_resolved": "0.65 eV"}, "hole barrier": {"bar": "missed, with an error in a change of substrate of 0.80 eV, against a bar of 0.40 and 1.71 for predicting no change", "least_change_taken_as_resolved": "0.8 eV"}}, "failed": {"a barrier's change between two metals on one substrate": "an error of 0.44 eV, against a bar of 0.40 and 0.38 for predicting no change", "work of separation": "an error in a change of 1.04 J/m², against a bar of 0.45 and 0.54 for predicting no change"}}, "known_limit": "Against measurements of liquid metals on crystals with a gap, this method's works of separation did worse than predicting no change. They are those of ideal, clean faces, and can be many times the measured ones, above all on diamond, SiC and nitrides.", "warnings": ["Nothing tests how far the two crystals would react in time, or whether this interface could be grown. Other faces, endings or oxygen contents can give very different values."], "caution": "Some of these results are doubtful; see the notes after them.", "substrate": {"formula": "CdP2", "space_group": "Pna2_1", "lattice_lengths_A": [9.919, 5.402, 5.17], "face": "(100)", "cells_in_the_ending": 1, "outer_planes_before_relaxing": "Cd, P at 0.3 Å, P₂ at 1.5 Å, P at 2.7 Å", "on_the_relaxed_bare_face": "each element's outermost atom lies at a depth of 0.0 Å for P and 0.3 Å for Cd", "hse06_gap_eV": 2.12, "r2scan_rvv10_gap_without_spin_orbit_coupling_eV": 1.6, "spin_orbit_coupling_included": true, "bare_ionisation_energy_eV": 5.06, "bare_electron_affinity_eV": 2.94}, "film": {"formula": "LaBi", "space_group": "Fm-3m", "lattice_lengths_A": [6.63, 6.63, 6.63], "face": "(100)", "cells_in_the_ending": 1, "outer_planes_before_relaxing": "LaBi, LaBi at 3.3 Å", "on_the_relaxed_bare_face": "each element's outermost atom lies at a depth of 0.0 Å for Bi and 0.2 Å for La", "note": "The lattice lengths are the unstrained crystal's, and the bare levels the strained film's.", "bare_work_function_eV": 3.82}, "fit": "5 cells of LaBi(100) on 4 of CdP₂(100), with [031] along [001], in 111.7 Å² and 136 atoms; the film is strained by +3.1% and −1.4% in the plane and +0.0% along its normal", "values": {"electron_barrier_eV": 1.15, "hole_barrier_eV": 0.97, "work_of_separation_J_per_m2": 0.74, "shortest_distance_across_A": 2.93, "interface_dipole_eV": -0.27}, "standard_errors": {"electron_barrier_eV": 0.05, "hole_barrier_eV": 0.05, "interface_dipole_eV": 0.05}, "definitions": {"electron_barrier_eV": "The substrate's conduction edge less the Fermi level.", "hole_barrier_eV": "The Fermi level less the substrate's valence edge.", "work_of_separation_J_per_m2": "The energy to part the interface into two relaxed slabs, with the film still strained.", "shortest_distance_across_A": "The shortest distance between an atom of the substrate and one of the film.", "interface_dipole_eV": "How far joining raises the film's levels against the substrate's, from where a common vacuum level puts them.", "standard_errors": "Rough allowances for tied endings, a field in a slab, charge in r²SCAN's bands or a semimetal's gap on the k-mesh. They aren't statistical, and leave out the method's own error."}, "search": ["the learned potential PET-MAD, with D3's dispersion, relaxed 32 placings, and has a work of separation of 0.84 J/m² for this one", "CdP₂ ends, before relaxing and in one cell of its face, in Cd, P at 0.3 Å, P₂ at 1.5 Å, P at 2.7 Å", "LaBi ends, before relaxing and in one cell of its face, in LaBi, LaBi at 3.3 Å"], "other_endings": [], "bonding": "shortest distance across 2.93 Å (Bi–Cd, the film's atom first); contacts within 1.17 times their covalent radii and 0.7 Å of both atoms' shortest: Bi–Cd 3.6 per nm² at 2.93–3.19 Å, La–P 3.6 per nm² at 3.05–3.22 Å, La–Cd 3.6 per nm² at 3.31–3.54 Å", "structure": {"cell_A": [[10.34, 0.0, 0.0], [0.0, 10.805, 0.0], [0.0, 0.0, 43.2]], "symbols": "Cd P P P P Cd Cd P P P P Cd Cd P P P P Cd Cd P P P P Cd Cd P P P P Cd Cd P P P P Cd Cd P P P P Cd Cd P P P P Cd Cd P P P P Cd Cd P P P P Cd Cd P P P P Cd Cd P P P P Cd Cd P P P P Cd Cd P P P P Cd Cd P P P P Cd Cd P P P P Cd La Bi La Bi La Bi La Bi La Bi La Bi La Bi La Bi La Bi La Bi La Bi La Bi La Bi La Bi La Bi La Bi La Bi La Bi La Bi La Bi", "substrate_atoms": 96, "positions_from_the_learned_potential_A": [[2.79, 0.64, 6.86], [4.52, 2.5, 6.57], [3.41, 3.84, 7.86], [0.71, 1.5, 8.02], [1.79, 3.02, 9.12], [0.01, 4.85, 9.46], [2.59, 2.16, 11.36], [4.38, 0.32, 11.69], [3.36, 4.18, 12.81], [0.77, 1.23, 12.94], [1.79, 5.08, 14.06], [0.0, 3.24, 14.4], [2.59, 0.54, 16.31], [4.38, 2.38, 16.65], [3.36, 3.93, 17.77], [0.77, 1.48, 17.9], [1.79, 3.02, 19.02], [0.0, 4.86, 19.36], [2.45, 2.19, 21.41], [4.25, 0.34, 21.61], [3.43, 4.21, 22.77], [0.65, 1.11, 23.17], [1.96, 5.18, 24.08], [0.06, 3.47, 24.24], [2.79, 6.05, 6.86], [4.52, 7.9, 6.57], [3.41, 9.24, 7.86], [0.71, 6.9, 8.02], [1.79, 8.42, 9.12], [0.01, 10.25, 9.46], [2.59, 7.56, 11.36], [4.38, 5.72, 11.69], [3.36, 9.58, 12.81], [0.77, 6.63, 12.94], [1.79, 10.49, 14.06], [0.0, 8.64, 14.4], [2.59, 5.94, 16.31], [4.38, 7.79, 16.65], [3.36, 9.33, 17.77], [0.77, 6.88, 17.9], [1.79, 8.42, 19.02], [0.0, 10.26, 19.36], [2.6, 7.61, 21.28], [4.36, 5.73, 21.54], [3.35, 9.58, 22.79], [0.85, 6.67, 22.95], [1.65, 10.2, 24.13], [9.73, 8.43, 24.17], [7.96, 0.64, 6.86], [9.69, 2.5, 6.57], [8.58, 3.84, 7.86], [5.88, 1.5, 8.02], [6.96, 3.02, 9.12], [5.18, 4.85, 9.46], [7.76, 2.16, 11.36], [9.55, 0.32, 11.69], [8.53, 4.18, 12.81], [5.94, 1.23, 12.94], [6.96, 5.08, 14.06], [5.17, 3.24, 14.4], [7.76, 0.54, 16.31], [9.55, 2.38, 16.65], [8.53, 3.93, 17.77], [5.94, 1.48, 17.9], [6.96, 3.02, 19.02], [5.17, 4.86, 19.36], [7.79, 2.13, 21.21], [9.57, 0.32, 21.66], [8.62, 4.2, 22.57], [5.92, 1.23, 22.76], [7.15, 5.23, 23.82], [5.47, 3.3, 24.14], [7.96, 6.05, 6.86], [9.69, 7.9, 6.57], [8.58, 9.24, 7.86], [5.88, 6.9, 8.02], [6.96, 8.42, 9.12], [5.18, 10.25, 9.46], [7.76, 7.56, 11.36], [9.55, 5.72, 11.69], [8.53, 9.58, 12.81], [5.94, 6.63, 12.94], [6.96, 10.49, 14.06], [5.17, 8.64, 14.4], [7.76, 5.94, 16.31], [9.55, 7.79, 16.65], [8.53, 9.33, 17.77], [5.94, 6.88, 17.9], [6.96, 8.42, 19.02], [5.17, 10.26, 19.36], [7.91, 7.49, 21.1], [9.71, 5.76, 21.57], [8.29, 9.63, 22.56], [6.06, 6.62, 22.6], [6.94, 10.61, 24.04], [5.22, 8.42, 24.13], [0.18, 4.71, 36.48], [7.42, 5.78, 36.63], [1.21, 7.95, 33.34], [0.18, 4.7, 33.28], [0.16, 4.66, 30.07], [1.24, 7.93, 29.95], [1.34, 7.89, 26.69], [10.29, 4.53, 26.92], [2.24, 0.38, 36.48], [9.48, 1.46, 36.63], [3.28, 3.63, 33.34], [2.24, 0.38, 33.28], [2.22, 0.36, 30.01], [3.24, 3.62, 29.9], [3.12, 3.91, 26.58], [2.29, 0.53, 26.52], [6.38, 2.54, 36.48], [3.28, 3.62, 36.63], [7.42, 5.79, 33.34], [6.38, 2.54, 33.28], [6.36, 2.58, 30.04], [7.4, 5.79, 30.04], [7.37, 5.81, 26.74], [6.23, 2.66, 26.85], [8.45, 9.03, 36.48], [5.35, 10.11, 36.63], [9.48, 1.47, 33.34], [8.45, 9.02, 33.28], [8.48, 9.01, 30.04], [9.46, 1.42, 29.91], [9.31, 1.33, 26.6], [8.61, 8.88, 26.8], [4.31, 6.87, 36.48], [1.21, 7.94, 36.63], [5.35, 10.11, 33.34], [4.31, 6.86, 33.28], [4.34, 6.91, 30.0], [5.36, 10.14, 30.02], [5.51, 10.28, 26.8], [4.45, 7.13, 26.68]], "relaxed_positions_A": [[2.79, 0.64, 6.86], [4.52, 2.5, 6.57], [3.41, 3.84, 7.86], [0.71, 1.5, 8.02], [1.79, 3.02, 9.12], [0.01, 4.85, 9.46], [2.59, 2.16, 11.36], [4.38, 0.32, 11.69], [3.36, 4.18, 12.81], [0.77, 1.23, 12.94], [1.79, 5.08, 14.06], [0.0, 3.24, 14.4], [2.59, 0.54, 16.31], [4.38, 2.38, 16.65], [3.36, 3.93, 17.77], [0.77, 1.48, 17.9], [1.79, 3.02, 19.02], [0.0, 4.86, 19.36], [2.46, 2.19, 21.38], [4.23, 0.32, 21.57], [3.44, 4.21, 22.76], [0.72, 1.15, 23.08], [2.07, 5.26, 24.08], [0.24, 3.48, 24.27], [2.79, 6.05, 6.86], [4.52, 7.9, 6.57], [3.41, 9.24, 7.86], [0.71, 6.9, 8.02], [1.79, 8.42, 9.12], [0.01, 10.25, 9.46], [2.59, 7.56, 11.36], [4.38, 5.72, 11.69], [3.36, 9.58, 12.81], [0.77, 6.63, 12.94], [1.79, 10.49, 14.06], [0.0, 8.64, 14.4], [2.59, 5.94, 16.31], [4.38, 7.79, 16.65], [3.36, 9.33, 17.77], [0.77, 6.88, 17.9], [1.79, 8.42, 19.02], [0.0, 10.26, 19.36], [2.6, 7.52, 21.24], [4.43, 5.73, 21.56], [3.27, 9.54, 22.69], [0.84, 6.66, 22.93], [1.75, 10.33, 24.08], [10.01, 8.63, 24.15], [7.96, 0.64, 6.86], [9.69, 2.5, 6.57], [8.58, 3.84, 7.86], [5.88, 1.5, 8.02], [6.96, 3.02, 9.12], [5.18, 4.85, 9.46], [7.76, 2.16, 11.36], [9.55, 0.32, 11.69], [8.53, 4.18, 12.81], [5.94, 1.23, 12.94], [6.96, 5.08, 14.06], [5.17, 3.24, 14.4], [7.76, 0.54, 16.31], [9.55, 2.38, 16.65], [8.53, 3.93, 17.77], [5.94, 1.48, 17.9], [6.96, 3.02, 19.02], [5.17, 4.86, 19.36], [7.75, 2.21, 21.3], [9.53, 0.37, 21.66], [8.58, 4.21, 22.76], [5.84, 1.21, 22.79], [7.07, 5.26, 23.98], [5.37, 3.26, 24.23], [7.96, 6.05, 6.86], [9.69, 7.9, 6.57], [8.58, 9.24, 7.86], [5.88, 6.9, 8.02], [6.96, 8.42, 9.12], [5.18, 10.25, 9.46], [7.76, 7.56, 11.36], [9.55, 5.72, 11.69], [8.53, 9.58, 12.81], [5.94, 6.63, 12.94], [6.96, 10.49, 14.06], [5.17, 8.64, 14.4], [7.76, 5.94, 16.31], [9.55, 7.79, 16.65], [8.53, 9.33, 17.77], [5.94, 6.88, 17.9], [6.96, 8.42, 19.02], [5.17, 10.26, 19.36], [7.89, 7.5, 21.17], [9.67, 5.71, 21.64], [8.32, 9.65, 22.61], [6.04, 6.66, 22.71], [6.88, 10.59, 24.01], [5.13, 8.55, 24.16], [0.33, 5.39, 36.67], [7.57, 6.47, 36.82], [1.36, 8.64, 33.54], [0.33, 5.39, 33.47], [0.32, 5.39, 30.2], [1.38, 8.64, 30.19], [1.5, 8.82, 26.91], [10.46, 5.21, 26.96], [2.39, 1.07, 36.67], [9.64, 2.15, 36.82], [3.43, 4.31, 33.54], [2.39, 1.07, 33.47], [2.42, 1.09, 30.2], [3.42, 4.36, 30.19], [3.25, 4.39, 26.83], [2.41, 1.25, 26.96], [6.53, 3.23, 36.67], [3.43, 4.31, 36.82], [7.57, 6.48, 33.54], [6.53, 3.23, 33.47], [6.49, 3.23, 30.22], [7.55, 6.45, 30.19], [7.52, 6.41, 26.81], [6.42, 3.2, 26.98], [8.6, 9.72, 36.67], [5.5, 10.79, 36.82], [9.63, 2.15, 33.54], [8.6, 9.71, 33.47], [8.6, 9.66, 30.18], [9.61, 2.11, 30.26], [9.56, 2.0, 27.09], [8.69, 9.53, 26.86], [4.46, 7.55, 36.67], [1.36, 8.63, 36.82], [5.5, 10.8, 33.54], [4.46, 7.55, 33.47], [4.48, 7.57, 30.17], [5.52, 10.79, 30.15], [5.58, 10.86, 26.75], [4.49, 7.62, 26.86]], "largest_force_eV_per_A": 0.067}, "notes_on_the_results": {"warnings": ["LaBi has few states at its Fermi level, which its faces, strain or doping can therefore move, and it's calculated without spin–orbit coupling. On this k-mesh its slab shows a gap of 0.10 eV, within which that level is unsure, and the standard errors allow half of it."]}, "run_times": ["structure search with the learned potential PET-MAD and D3 (136 atoms): 192 s on 16 vCPUs (AMD EPYC).", "r²SCAN+rVV10 potentials and edges of a bulk crystal in our DFT code (12 atoms): 7 s on 16 vCPUs (AMD EPYC).", "HSE06 band edges of a bulk crystal in our DFT code (12 atoms): 13 s on 16 vCPUs (AMD EPYC).", "r²SCAN+rVV10 relaxation of a slab in our DFT code, 3 runs (40 to 136 atoms): 51 to 1,187 s each on 16 vCPUs (AMD EPYC).", "r²SCAN+rVV10 single point of a slab in our DFT code, 2 runs (96 to 136 atoms): 139 to 481 s each on 60 vCPUs (AMD EPYC, Intel Xeon).", "r²SCAN+rVV10 single point of a slab in our DFT code (40 atoms): 56 s on 16 vCPUs (AMD EPYC)."]}